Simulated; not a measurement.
{"formula": "Mn4Sb3", "space_group": "C2/m", "property": "magnetic ground state among collinear orders", "method": {"name": "r²SCAN", "program": "dft", "known_error": "On metals of V to Ni other than oxides and halides in our tests, it told rightly whether a magnet has a net moment or is an antiferromagnet in 82 of 96, made strong magnets' net moments 14% too large on average, and gave moments to 13 of 22 that have no magnetic order. Its competing phases and elements may have used any of our builds. Put on one zero, their energies agreed within 0.13 meV per atom in nine of ten, but about one magnetic run in fifty ended in another state."}, "notes": ["The moments are spins alone, and a site's is that within a sphere whose radius is about 0.4 of its atom's shortest bond.", "A label such as Mn1 counts that element's sites, in the structure's order.", "The values with spin–orbit coupling rest on a further run, with no atom moved and the spins started along c. All the others leave it out.", "Moments that are too large can reverse the polarisation's sign, as they do in iron.", "In our tests r²SCAN made most magnetic metals' net moments too large, a few by over half. A weak moment can be several times too large, and even a large one may not be real.", "r²SCAN's large moments on Mn made several metals' volumes over 5% too large in our tests."], "caution": "Some of these results are doubtful; see the notes after them.", "structure": {"cell": {"a": 14.023, "b": 4.031, "c": 10.669, "beta": 105.49}, "sites": [["Mn", "2a", 0, 0, 0], ["Mn", "2c", 0, 0, 0.5], ["Mn", "4i", 0.2168, 0, 0.1507], ["Mn", "4i", 0.3574, 0, 0.5401], ["Mn", "4i", 0.4279, 0, 0.297], ["Sb", "4i", 0.0607, 0, 0.276], ["Sb", "4i", 0.2021, 0, 0.6559], ["Sb", "4i", 0.3698, 0, 0.0277]], "relaxed_in": "r²SCAN", "starting_structure": "a guess, made by putting other elements into another crystal's structure, and relaxing or resizing it with learned potentials"}, "values": {"magnetic_order": "ferrimagnetic", "kind_of_order_is_decided_in_this_method": true, "net_moment_μB_per_formula_unit": 3.81, "magnetisation_T": 0.31, "site_moments_μB": {"Mn1": 3.93, "Mn2": 3.88, "Mn3": [4.05, -4.05], "Mn4": [4.0, -4.04], "Mn5": [3.93, -3.9], "Sb1": [0.07, -0.12], "Sb3": [-0.01, -0.13]}, "spin_polarisation_at_fermi_level_percent": -16, "with_spin_orbit": {"sizes_of_spin_moments_μB": {"Mn": {"from": 3.89, "to": 4.06}}, "net_spin_moment_μB_per_formula_unit": 3.85}, "without_it_on_the_same_k_points": {"sizes_of_spin_moments_μB": {"Mn": {"from": 3.89, "to": 4.06}}, "net_spin_moment_μB_per_formula_unit": 3.86}, "list_of_orders": [{"order": "the ground state's order (spins opposed in all of the Mn4–Mn5 pairs at 2.88 Å, half of the Mn2–Mn4 pairs at 2.91 Å and all of the Mn3–Mn5 pairs at 2.93 Å)", "energy_meV_per_magnetic_atom": -4.3}, {"order": "spins opposed in none of the Mn4–Mn5 pairs at 2.88 Å, all of the Mn2–Mn4 pairs at 2.91 Å and none of the Mn3–Mn5 pairs at 2.93 Å", "energy_meV_per_magnetic_atom": -2.3}, {"order": "parallel spins", "energy_meV_per_magnetic_atom": 0}]}, "ground_state": {"method": "r²SCAN", "program": "dft", "energy_above_hull_meV_per_atom": 36}, "notes_on_the_results": {"notes": ["By their coarse meshes of k-points, the list's energies can be several meV off.", "The polarisation is averaged over about 0.1 eV, and is negative since it favours the minority spin.", "Spins are opposed in half of the Mn2–Mn5 pairs at 2.93 Å and in half of the Mn2–Mn4 pairs at 2.95 Å.", "This is the lowest state found from 62 collinear starts. The list's distances and energies, per Mn, are from rougher runs with fewer k-points, on the structure relaxed from parallel spins. With the two compared states relaxed and with the full k-points, this state lies 14.1 meV per Mn below parallel spins. The list leaves out further states, from +5.9 up.", "In its magnetic order, a distortion shifts atoms by up to 0.06 Å, which is averaged out in the structure that is given."]}}